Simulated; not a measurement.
{"material": "amorphous Ge₁₂Sb₁₂Se₇₆", "family": "chalcogenide glasses", "design": {"Ge": 12, "As": 0, "Sb": 12, "Si": 0, "Ga": 0, "chalcogens": {"Se": 100}}, "nominal_atomic_percent": {"Ge": 12, "Sb": 12, "Se": 76.0}, "method": "One small cell of this glass. Two learned potentials were used, both NEPs fitted to r²SCAN-D3. The second is the first, fitted further with 1,739 structures of Sb with S, Se or Te. The second quenched this cell from the melt, at the density of its own larger glasses. The first's quench, which is also among the runs, only gave the glass's own record its density. r²SCAN-D3 in the DFT code relaxed the atoms without spin, with the volume held, and HSE06 was run on the result. A gap lies between a cell's highest filled and lowest empty levels at Γ. The gap without tail states leaves about four orbitals per hundred atoms out of each band. The formation energy is from the elements' crystals, with no correction. The quench is many orders of magnitude faster than any real melt's, and the glass has no hydrogen or pores, so a deposited film may be denser or lighter. This composition may crystallise or unmix when it is really melted. The potentials' structures are approximate, which can leave the gaps a little too narrow, and the second's haven't been compared with measurements.", "check_against_measurements": "None of these values has been checked against measurements.", "atoms_in_the_cell": {"Ge": 10, "Sb": 10, "Se": 62}, "shows_crystalline_order": false, "formation_energy_ev_per_atom": -0.102, "r2scan_gap_ev": null, "r2scan_gap_without_tail_states_ev": 1.798, "hse06_gap_ev": null, "hse06_gap_without_tail_states_ev": 2.357, "relaxation": {"converged": true, "largest_force_left_ev_per_angstrom": 0.052}, "structure_from_the_learned_potential": {"cubic_cell_side_angstrom": 13.875, "positions_angstrom": {"Ge": [[1.991, 9.552, 12.681], [10.469, 10.801, 6.978], [3.824, 10.797, 6.331], [8.8, 13.364, 1.701], [13.406, 0.875, 6.838], [11.269, 7.394, 8.296], [4.261, 7.051, 13.514], [1.597, 13.348, 5.049], [12.863, 2.129, 11.802], [6.72, 1.192, 9.689]], "Sb": [[4.561, 5.45, 4.941], [6.945, 0.772, 4.149], [2.233, 0.872, 12.5], [6.968, 11.471, 8.291], [11.074, 6.741, 4.173], [0.453, 5.37, 5.621], [4.807, 4.039, 11.101], [11.655, 2.813, 1.546], [1.375, 6.084, 1.847], [1.878, 11.84, 9.319]], "Se": [[8.986, 10.825, 13.223], [1.014, 2.054, 10.547], [9.232, 8.556, 4.374], [7.031, 5.94, 4.164], [7.914, 1.78, 7.686], [2.283, 7.241, 12.188], [6.268, 8.433, 6.36], [7.423, 4.39, 2.43], [5.865, 2.653, 2.63], [3.189, 0.305, 3.461], [9.419, 2.762, 0.15], [9.795, 4.764, 5.612], [1.629, 7.227, 4.17], [10.616, 4.743, 10.83], [1.883, 0.609, 7.142], [6.591, 12.822, 2.323], [4.131, 10.56, 12.694], [8.868, 0.558, 13.435], [7.115, 2.849, 11.312], [12.529, 13.818, 12.765], [10.694, 10.371, 4.616], [13.22, 0.115, 4.596], [9.733, 7.244, 12.729], [10.534, 6.073, 0.752], [12.694, 3.14, 7.156], [5.042, 9.549, 4.706], [9.636, 9.126, 8.452], [4.881, 9.173, 0.569], [10.056, 11.36, 1.382], [0.865, 3.601, 2.57], [12.03, 7.621, 1.686], [1.767, 5.865, 7.842], [13.199, 3.731, 13.492], [0.033, 5.425, 9.386], [8.93, 12.601, 7.003], [11.015, 2.473, 10.337], [6.808, 3.864, 7.577], [0.514, 10.586, 11.158], [13.013, 7.542, 9.92], [1.944, 3.326, 4.653], [1.244, 12.013, 1.286], [6.009, 6.103, 12.26], [3.877, 2.732, 13.183], [3.399, 12.179, 2.227], [11.303, 3.053, 5.209], [12.499, 7.693, 6.23], [3.825, 13.266, 10.843], [9.958, 5.422, 8.685], [0.94, 9.69, 0.955], [9.491, 0.853, 3.501], [4.347, 1.205, 9.304], [3.909, 5.574, 1.475], [4.87, 3.261, 6.385], [8.223, 8.668, 13.818], [7.409, 12.934, 10.435], [5.124, 12.732, 6.818], [12.678, 11.453, 7.757], [12.119, 13.623, 8.506], [4.723, 6.882, 7.144], [1.689, 10.99, 5.285], [3.378, 9.867, 8.504], [12.502, 0.368, 1.189]]}}, "structure_relaxed_by_dft": {"cubic_cell_side_angstrom": 13.875, "positions_angstrom": {"Ge": [[2.273, 10.011, 12.689], [10.396, 10.842, 7.098], [4.4, 11.151, 6.775], [8.539, 12.667, 1.958], [13.412, 0.529, 6.539], [11.22, 7.537, 8.153], [4.238, 7.25, 13.614], [2.001, 13.476, 4.992], [12.222, 1.879, 11.111], [6.478, 1.37, 10.026]], "Sb": [[4.509, 5.511, 5.085], [8.394, 1.309, 4.406], [1.35, 1.66, 12.501], [7.245, 11.889, 8.321], [10.894, 6.756, 4.533], [0.274, 5.236, 5.616], [4.514, 4.213, 11.093], [11.605, 1.575, 1.227], [1.464, 6.894, 2.148], [2.335, 12.312, 9.444]], "Se": [[9.175, 10.358, 13.056], [0.49, 1.895, 10.023], [8.817, 8.303, 4.799], [7.123, 5.473, 4.862], [7.5, 2.12, 8.003], [2.239, 7.65, 12.363], [6.32, 8.082, 7.337], [7.107, 4.563, 2.681], [6.571, 2.267, 2.854], [3.478, 0.625, 3.465], [9.284, 1.92, 0.135], [9.86, 3.593, 3.761], [1.677, 7.287, 4.68], [9.818, 4.686, 10.023], [1.822, 1.201, 6.739], [6.858, 12.915, 3.544], [4.552, 10.727, 12.651], [8.473, 13.644, 13.648], [6.666, 2.904, 11.79], [11.5, 13.535, 11.693], [9.763, 10.434, 4.826], [13.563, 13.346, 4.417], [10.899, 7.161, 12.902], [11.402, 6.151, 1.057], [11.876, 2.323, 6.706], [5.84, 9.621, 5.639], [9.602, 9.235, 8.669], [5.096, 9.314, 0.568], [9.294, 10.453, 1.56], [0.475, 4.462, 2.29], [12.098, 7.896, 2.534], [1.537, 5.087, 7.923], [12.774, 3.176, 12.982], [13.581, 5.17, 9.406], [9.498, 12.987, 7.613], [10.259, 2.414, 9.86], [6.125, 4.022, 7.967], [0.837, 11.066, 11.13], [12.935, 7.392, 9.796], [1.574, 3.497, 4.138], [1.792, 12.735, 0.872], [5.863, 6.117, 12.383], [2.953, 3.563, 13.098], [3.962, 12.825, 1.919], [12.013, 2.916, 4.393], [12.425, 8.102, 6.182], [3.54, 13.835, 11.348], [9.941, 5.534, 7.814], [1.278, 10.46, 0.945], [10.312, 13.76, 3.116], [4.084, 1.466, 9.609], [3.913, 6.068, 1.757], [4.414, 3.295, 6.495], [8.717, 8.088, 12.898], [7.143, 13.083, 10.616], [5.519, 13.244, 6.911], [12.768, 10.938, 7.272], [12.991, 12.974, 8.432], [4.383, 6.786, 7.424], [2.356, 11.215, 5.59], [4.029, 10.362, 9.005], [12.415, 13.305, 13.824]]}}, "notes_on_the_results": {"why_null": "Values of r2scan_gap_ev and hse06_gap_ev that aren't known to be sound are left out."}, "run_times": ["the first learned potential's quench at 0.5 K/ps in LAMMPS, 4 melts to a run, 4 runs (400 atoms): 5,148 to 5,183 s each on 4 vCPUs (AMD EPYC).", "the second learned potential's quench at 0.5 K/ps in LAMMPS, 16 melts to a run: 5,697 s on 16 vCPUs (AMD EPYC).", "the second learned potential's quench of small cells in LAMMPS, 6 cells to a run: 93 s on 8 vCPUs (Intel Xeon).", "r²SCAN-D3 relaxation of the atoms in the DFT code, 6 cells to a run: 1,415 s on 16 vCPUs (Intel Xeon).", "HSE06 single point, 6 cells to a run: 190 s on 16 vCPUs (Intel Xeon).", "r²SCAN-D3 single point, 6 cells to a run: 104 s on 16 vCPUs (AMD EPYC)."]}